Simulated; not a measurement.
{"material": "P4/mmm FeNi(100) on Pn-3m Cu₂O(110)", "family": "metals on semiconductors and insulators", "design": {"substrate": "Cu2O", "film": "FeNi", "fit": 1}, "method": "One abrupt interface between two stoichiometric slabs in vacuum, at 0 K, with the film strained to the substrate. Indices are on the axes of each space group's standard setting. Each crystal was relaxed beforehand in r²SCAN+rVV10 in VASP. The learned potential PET-MAD ranked its faces and endings, and with D3 chose the arrangement, and but for magnetic metals and some other magnets set the film's thinning and inner displacements and each slab's far face, which DFT holds as they are. r²SCAN+rVV10 in our DFT code (PAW, 480 eV, dipole correction) relaxed up to 6 Å on each side of the interface, and the same atoms of each slab alone, for up to three pairs of endings. The values are those of the pair with the highest work of separation less the cost of its two cuts, which is the potential's less what the bare slabs gain in DFT. Band edges are those of the unstrained bulk crystals in HSE06, plus any spin–orbit shift from r²SCAN in VASP, lined up by the atoms' potentials in each slab's middle, and followed to the interface along any field there.", "check_against_measurements": {"summary": "The barriers were compared with published measurements on 249 pairs, whatever face was measured and with a pair's two barriers related by its measured gap, and were 0.45 eV off for electrons and 0.53 for holes (root mean square), with the largest misses on wide gaps. Their differences between two substrates under one metal beat predicting none, though for electrons only narrowly without the gaps of over 5 eV, but those between two metals on one substrate didn't: they were 0.44 eV off against 0.38, though 70% of those measured at 0.2 eV or more had the right sign. The works were compared with those of 62 pairs, mostly from liquid drops on ceramics or glass and then raised by 28% (the median by which the solid metals' calculated surface energies exceed their liquids' measured surface tensions), and were 0.76 J/m² too high on average, most of all on nitrides, SiC and diamond, and their differences were worse than predicting none (1.04 against 0.54 J/m²). The dipole is unchecked. Where two metals' barriers were calculated to differ by 0.65 eV or more, the measured difference was typically a third of that, so a ranking of metals is the calculation's, and may not hold in real contacts. The 25 electron barriers that were calculated at 0.6 eV or less, with 1.5 eV or more for holes, were 0.5 eV too low on average. About a fifth of the library was added after this comparison: most of its magnets, ordered alloys and semimetals, every crystal of over 24 atoms, and those with Pr, Nd or a noble gas. Eleven electron barriers with those metals, seven of them Cr's, were then 0.77 eV off, or 0.43 without Cr on BN, which was 2.2 eV too low. Three more were stopped unfinished.", "properties": {"electron barrier": {"bar": "missed, with an error in a change of substrate of 0.63 eV, against a bar of 0.40 and 1.31 for predicting no change", "least_change_taken_as_resolved": "0.65 eV"}, "hole barrier": {"bar": "missed, with an error in a change of substrate of 0.80 eV, against a bar of 0.40 and 1.71 for predicting no change", "least_change_taken_as_resolved": "0.8 eV"}}, "failed": {"a barrier's change between two metals on one substrate": "an error of 0.44 eV, against a bar of 0.40 and 0.38 for predicting no change", "work of separation": "an error in a change of 1.04 J/m², against a bar of 0.45 and 0.54 for predicting no change"}}, "known_limit": "Against measurements of liquid metals on crystals with a gap, this method's works of separation did worse than predicting no change. They are those of ideal, clean faces, and can be many times the measured ones, above all on diamond, SiC and nitrides.", "warnings": ["r²SCAN often makes a magnetic metal's moments too large, as it may FeNi's.", "Nothing tests how far the two crystals would react in time, or whether this interface could be grown. Other faces, endings or oxygen contents can give very different values."], "caution": "Some of these results are doubtful; see the notes after them.", "substrate": {"formula": "Cu2O", "space_group": "Pn-3m", "lattice_lengths_A": [4.24, 4.24, 4.24], "face": "(110)", "cells_in_the_ending": 1, "outer_planes_before_relaxing": "Cu, Cu₂O₂ at 1.5 Å, Cu₂ at 3.0 Å (the cut goes through a plane of Cu₂, and leaves it partly filled, with Cu)", "on_the_relaxed_bare_face": "each element's outermost atom lies at a depth of 0.0 Å for Cu and 0.4 Å for O", "hse06_gap_eV": 1.95, "r2scan_rvv10_gap_without_spin_orbit_coupling_eV": 0.79, "spin_orbit_coupling_included": true, "bare_ionisation_energy_eV": 5.28, "bare_electron_affinity_eV": 3.33}, "film": {"formula": "FeNi", "space_group": "P4/mmm", "lattice_lengths_A": [2.498, 2.498, 3.536], "face": "(100)", "cells_in_the_ending": 1, "outer_planes_before_relaxing": "Fe, Ni at 1.2 Å, Fe at 2.5 Å", "on_the_relaxed_bare_face": "each element's outermost atom lies at a depth of 0.0 Å for Fe and 1.1 Å for Ni", "note": "The lattice lengths are the unstrained crystal's, and the bare levels the strained film's.", "bare_work_function_eV": 3.95}, "fit": "3 cells of FeNi(100) on 1 of Cu₂O(110), with [011] along [001], in 25.4 Å² and 78 atoms; the film is strained by −2.0% and −2.1% in the plane and +2.2% along its normal", "values": {"electron_barrier_eV": 0.81, "hole_barrier_eV": 1.14, "work_of_separation_J_per_m2": 2.57, "shortest_distance_across_A": 1.93, "interface_dipole_eV": -0.19}, "standard_errors": {}, "definitions": {"electron_barrier_eV": "The substrate's conduction edge less the Fermi level.", "hole_barrier_eV": "The Fermi level less the substrate's valence edge.", "work_of_separation_J_per_m2": "The energy to part the interface into two relaxed slabs, with the film still strained.", "shortest_distance_across_A": "The shortest distance between an atom of the substrate and one of the film.", "interface_dipole_eV": "How far joining raises the film's levels against the substrate's, from where a common vacuum level puts them."}, "search": ["the learned potential PET-MAD, with D3's dispersion, relaxed 32 placings of 2 pairs of endings, and has a work of separation of 4.51 J/m² for this one", "Cu₂O ends, before relaxing and in one cell of its face, in Cu, Cu₂O₂ at 1.5 Å, Cu₂ at 3.0 Å (the cut goes through a plane of Cu₂, and leaves it partly filled, with Cu)", "FeNi ends, before relaxing and in one cell of its face, in Fe, Ni at 1.2 Å, Fe at 2.5 Å", "FeNi's (100) is (110) on the fcc-like axes that are often used for it", "the potential has no spin, and was given Cr in place of Fe", "in the search, magnetic FeNi kept its bulk's structure throughout"], "other_endings": [], "bonding": "shortest distance across 1.93 Å (Fe–O, the film's atom first); contacts within 1.17 times their covalent radii and 0.7 Å of both atoms' shortest: Fe–O 15.7 per nm² at 1.93–2.04 Å, Fe–Cu 15.7 per nm² at 2.46–2.58 Å, Ni–Cu 3.9 per nm² at 2.56 Å", "magnetism": ["bulk FeNi is ferromagnetic, with 2.9 µB on Fe and 0.7 µB on Ni and 3.5 µB for each formula unit, which came lowest from 10 collinear starts in VASP's r²SCAN before it was relaxed, by 135 meV for each magnetic atom; longer and non-collinear orders weren't tried, and the real crystal's may differ", "in our DFT code's spheres, which differ from VASP's, its magnetic atoms nearest the interface have 2.8 to 2.9 µB on Fe, against 3.1 µB on Fe at the bare face; inside the slab they have 0.8 µB on Ni and 2.8 µB on Fe", "with spins started as in the bulk, the joined cell has 54.5 µB, and its parts 54.6"], "moments_of_the_structures_atoms_bohr_magnetons": [-0.0, 0.0, -0.0, -0.0, -0.0, -0.0, -0.0, -0.0, -0.0, -0.0, -0.0, -0.0, -0.0, -0.0, -0.0, -0.0, -0.0, -0.0, -0.0, -0.0, -0.0, -0.0, -0.0, -0.0, -0.0, -0.0, -0.0, 0.0, 0.0, 0.0, 0.0, -0.0, 0.0, -0.0, -0.0, -0.0, -0.0, 0.03, 0.02, 0.02, 0.01, -0.0, 0.05, 0.0, 0.02, 0.12, 0.11, 0.12, 0.9, 2.99, 0.81, 2.9, 0.78, 2.85, 0.78, 2.84, 0.84, 2.85, 0.9, 2.99, 0.81, 2.89, 0.78, 2.85, 0.79, 2.88, 0.83, 2.91, 0.9, 2.99, 0.81, 2.89, 0.78, 2.85, 0.76, 2.9, 0.81, 2.93], "structure": {"cell_A": [[4.24, 0.0, 0.0], [0.0, 5.996, 0.0], [0.0, 0.0, 50.4]], "symbols": "Cu Cu Cu O O Cu Cu Cu Cu O O Cu Cu Cu Cu O O Cu Cu Cu Cu O O Cu Cu Cu Cu O O Cu Cu Cu Cu O O Cu Cu Cu Cu O O Cu Cu Cu Cu O O Cu Ni Fe Ni Fe Ni Fe Ni Fe Ni Fe Ni Fe Ni Fe Ni Fe Ni Fe Ni Fe Ni Fe Ni Fe Ni Fe Ni Fe Ni Fe", "substrate_atoms": 48, "positions_from_the_learned_potential_A": [[1.82, 3.0, 7.7], [3.36, 4.6, 8.51], [3.36, 1.41, 8.51], [0.05, 3.0, 8.35], [2.24, 0.0, 8.38], [1.14, 0.0, 9.83], [0.92, 3.0, 10.01], [3.24, 1.52, 11.37], [3.24, 4.49, 11.37], [0.05, 0.01, 11.33], [2.15, 3.0, 11.39], [1.06, 3.0, 12.85], [1.06, 0.0, 12.85], [3.18, 4.5, 14.35], [3.18, 1.5, 14.35], [0.0, 3.0, 14.35], [2.12, 0.0, 14.35], [1.06, 0.0, 15.85], [1.06, 3.0, 15.85], [3.18, 1.5, 17.35], [3.18, 4.5, 17.35], [0.0, 0.0, 17.35], [2.12, 3.0, 17.35], [1.06, 3.0, 18.85], [1.06, 0.0, 18.85], [3.18, 4.5, 20.34], [3.18, 1.5, 20.34], [0.0, 3.0, 20.34], [2.12, 0.0, 20.34], [1.06, 0.0, 21.84], [1.06, 3.0, 21.84], [3.18, 1.5, 23.34], [3.18, 4.5, 23.34], [0.0, 0.0, 23.34], [2.12, 3.0, 23.34], [1.06, 3.0, 24.84], [1.06, 0.0, 24.84], [3.16, 4.47, 26.23], [3.21, 1.49, 26.39], [0.03, 2.97, 26.34], [2.13, 0.02, 26.32], [0.69, 5.64, 27.53], [0.48, 3.3, 28.25], [2.59, 2.06, 28.84], [2.65, 4.53, 28.73], [3.22, 0.44, 29.81], [0.85, 2.16, 29.88], [0.57, 5.2, 29.87], [3.42, 3.31, 42.7], [2.72, 5.31, 41.42], [3.42, 3.31, 40.15], [2.72, 5.31, 38.87], [3.42, 3.31, 37.59], [2.72, 5.31, 36.32], [3.42, 3.31, 35.04], [2.72, 5.31, 33.76], [3.42, 3.31, 32.48], [2.72, 5.31, 31.21], [0.6, 5.31, 42.7], [4.13, 1.31, 41.42], [0.6, 5.31, 40.15], [4.13, 1.31, 38.87], [0.6, 5.31, 37.59], [4.13, 1.31, 36.32], [0.6, 5.31, 35.04], [4.13, 1.31, 33.76], [0.6, 5.31, 32.48], [4.13, 1.31, 31.21], [2.01, 1.31, 42.7], [1.3, 3.31, 41.42], [2.01, 1.31, 40.15], [1.3, 3.31, 38.87], [2.01, 1.31, 37.59], [1.3, 3.31, 36.32], [2.01, 1.31, 35.04], [1.3, 3.31, 33.76], [2.01, 1.31, 32.48], [1.3, 3.31, 31.21]], "relaxed_positions_A": [[1.82, 3.0, 7.7], [3.36, 4.6, 8.51], [3.36, 1.41, 8.51], [0.05, 3.0, 8.35], [2.24, 0.0, 8.38], [1.14, 0.0, 9.83], [0.92, 3.0, 10.01], [3.24, 1.52, 11.37], [3.24, 4.49, 11.37], [0.05, 0.01, 11.33], [2.15, 3.0, 11.39], [1.06, 3.0, 12.85], [1.06, 0.0, 12.85], [3.18, 4.5, 14.35], [3.18, 1.5, 14.35], [0.0, 3.0, 14.35], [2.12, 0.0, 14.35], [1.06, 0.0, 15.85], [1.06, 3.0, 15.85], [3.18, 1.5, 17.35], [3.18, 4.5, 17.35], [0.0, 0.0, 17.35], [2.12, 3.0, 17.35], [1.06, 3.0, 18.85], [1.06, 0.0, 18.85], [3.18, 4.5, 20.34], [3.18, 1.5, 20.34], [0.0, 3.0, 20.34], [2.12, 0.0, 20.34], [1.06, 0.0, 21.84], [1.06, 3.0, 21.84], [3.18, 1.5, 23.34], [3.18, 4.5, 23.34], [0.0, 0.0, 23.34], [2.12, 3.0, 23.34], [1.06, 3.0, 24.84], [1.06, 0.0, 24.84], [3.14, 4.43, 26.27], [3.22, 1.46, 26.37], [0.03, 2.94, 26.34], [2.13, 0.01, 26.32], [0.68, 5.65, 27.53], [0.54, 3.39, 28.26], [2.7, 2.11, 28.94], [2.66, 4.6, 28.77], [3.14, 0.34, 29.72], [0.87, 2.05, 29.66], [0.57, 5.22, 29.92], [3.42, 3.32, 42.68], [2.71, 5.31, 41.4], [3.42, 3.32, 40.12], [2.71, 5.31, 38.84], [3.42, 3.32, 37.57], [2.71, 5.31, 36.31], [3.43, 3.31, 35.04], [2.71, 5.31, 33.81], [3.44, 3.31, 32.48], [2.66, 5.36, 31.31], [0.59, 5.31, 42.68], [4.12, 1.32, 41.4], [0.59, 5.31, 40.12], [4.12, 1.32, 38.84], [0.59, 5.31, 37.57], [4.12, 1.31, 36.32], [0.59, 5.31, 35.04], [4.12, 1.31, 33.78], [0.58, 5.31, 32.48], [4.11, 1.35, 31.21], [2.0, 1.32, 42.68], [1.3, 3.32, 41.4], [2.0, 1.32, 40.12], [1.3, 3.32, 38.84], [2.0, 1.32, 37.57], [1.3, 3.32, 36.31], [2.0, 1.32, 35.06], [1.31, 3.33, 33.76], [1.99, 1.33, 32.57], [1.35, 3.23, 31.13]], "largest_force_eV_per_A": 0.072}, "notes_on_the_results": {"warnings": ["Cu₂O's bare levels, and so the dipole, are those of its partly filled plane, and may be far from a real surface's. So may the line-up, where the crystals hardly bond.", "The joined cell has rearranged, moving an atom of O in Cu₂O by 1.6 Å, and another search could end elsewhere.", "The crystals have begun to react or mix, and the values include that. These atoms have lost at least half of their shortest bonds to their own crystal, and are bonded to the other: 1 Cu of Cu₂O (from O to Fe).", "Alone, the slab of Cu₂O has rearranged, moving an atom of Cu by 1.8 Å. Its bare levels are that slab's, and the work is measured against it."]}, "run_times": ["structure search with the learned potential PET-MAD and D3 (78 atoms): 200 s on 16 vCPUs (AMD EPYC).", "r²SCAN+rVV10 potentials and edges of a bulk crystal in our DFT code (6 atoms): 6 s on 16 vCPUs (AMD EPYC).", "HSE06 band edges of a bulk crystal in our DFT code (6 atoms): 9 s on 16 vCPUs (AMD EPYC).", "r²SCAN+rVV10 relaxation of a slab in our DFT code, 3 runs (30 to 78 atoms): 90 to 2,288 s each on 16 vCPUs (Intel Xeon).", "r²SCAN+rVV10 single point of a slab in our DFT code (78 atoms): 582 s on 60 vCPUs (Intel Xeon).", "r²SCAN+rVV10 single point of a slab in our DFT code, 2 runs (30 to 48 atoms): 103 to 168 s each on 16 vCPUs (Intel Xeon)."]}